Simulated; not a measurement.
{"formula": "CuCoSe4", "space_group": "P2_1/c", "property": "Bader charges", "method": {"name": "r²SCAN, with Bader's analysis of the density", "program": "our DFT code", "known_error": "In our tests on over 100 crystals, our DFT code's and VASP's mean charges of an element differed by 0.01 e in the median, and by about 0.3 e at most, in perchlorates, where our DFT code's match a calculation with all the electrons."}, "notes": ["A Bader charge is not an oxidation state: in a salt it's usually smaller, and in an alloy it also counts how the atoms share the space.", "Our own script averages the atoms' charges, and gives any maximum of the density on a bond between two like atoms of a non-metal or metalloid to those atoms.", "Electrons between the atoms, as in an electride, count as an atom's unless the density has a maximum there.", "The remaining notes are on the crystal's structure and ground state.", "Without a U, r²SCAN can turn an insulating sulfide or selenide with moments into a metal, as r²SCAN did GaV₄S₈ in our tests, though most such metals had no gap in HSE06 either.", "r²SCAN can give a metal moments that are too large, or that the real one lacks, and can choose the wrong order."], "structure": {"cell": {"a": 6.083, "b": 5.94, "c": 5.953, "beta": 91.32}, "sites": [["Cu", "2a", 0, 0, 0], ["Co", "2d", 0.5, 0, 0.5], ["Se", "4e", 0.1238, 0.1072, 0.3906], ["Se", "4e", 0.3983, 0.6257, 0.374]], "relaxed_in": "r²SCAN", "starting_structure": "a guess, made by putting other elements into another crystal's structure, and relaxing or resizing it with learned potentials"}, "values": {"mean_charges_e": {"Cu": 0.52, "Co": 0.57, "Se": -0.27}, "mean_basin_volumes_Å3": {"Cu": 12.1, "Co": 10.9, "Se": 21.1}}, "ground_state": {"method": "r²SCAN", "program": "our DFT code", "energy_above_hull_meV_per_atom": 18, "magnetic_order": "ferromagnetic"}, "run_times": {"this_property": ["Our DFT code, r²SCAN single point with Bader charges (12 atoms, 512 k-points, spin-polarised): 2.0 min on 16 vCPUs (AMD EPYC)."]}}